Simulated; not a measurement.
{"formula": "Zr5ZnAs3", "space_group": "P6_3/mcm", "property": "Bader charges", "method": {"name": "r²SCAN, with Bader's analysis of the density", "program": "our DFT code", "known_error": "In our tests on over 100 crystals, our DFT code's and VASP's mean charges of an element differed by 0.01 e in the median, and by about 0.3 e at most, in perchlorates, where our DFT code's match a calculation with all the electrons."}, "notes": ["Sites are numbered by element in the order of the structure's list, and are given only where an element's atoms differ by 0.05 e or more.", "A Bader charge is not an oxidation state: in a salt it's usually smaller, and in an alloy it also counts how the atoms share the space.", "Our own script averages the atoms' charges, and gives any maximum of the density on a bond between two like atoms of a non-metal or metalloid to those atoms.", "Electrons between the atoms, as in an electride, count as an atom's unless the density has a maximum there."], "values": {"mean_charges_e": {"Zr": 1.19, "Zn": -0.99, "As": -1.66}, "charges_of_unlike_sites_e": {"Zr1": 0.96, "Zr2": 1.35}, "mean_basin_volumes_Å3": {"Zr": 15.4, "Zn": 17.6, "As": 23.8}}, "structure": {"cell": {"a": 8.248, "c": 5.643}, "sites": [["Zr", "4d", "1/3", "2/3", 0], ["Zr", "6g", 0.2758, 0, 0.25], ["Zn", "2b", 0, 0, 0], ["As", "6g", 0.6177, 0, 0.25]], "relaxed_in": "r²SCAN", "starting_structure": "a guess, made by putting other elements into another crystal's structure, and relaxing or resizing it with learned potentials"}, "ground_state": {"method": "r²SCAN", "program": "our DFT code", "energy_above_hull_meV_per_atom": 83, "magnetic_order": "none"}, "run_times": {"this_property": ["Our DFT code, r²SCAN single point with Bader charges (18 atoms, 324 k-points): 78 s on 4 vCPUs (Intel Xeon)."]}}